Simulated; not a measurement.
{"formula": "NH4Te2·NH3", "space_group": "P1", "property": "plasma frequency and Fermi velocity", "method": {"name": "r²SCAN+rVV10", "program": "The DFT code and BoltzTraP2 26.3.1", "known_error": "In our tests on 28 metals, its plasma frequencies missed the measured ones by 13% in the median and were mostly too high, most of all in the magnets Fe and FeSn, at 1.7 and 2.6 times the measured."}, "notes": ["BoltzTraP2 interpolated the bands from 6050 irreducible k-points. The sums over the Fermi surface are at 300 K, without spin–orbit coupling. The plasma frequency is Drude's, unscreened. All electrons are taken to have one mean free path λ, which isn't calculated. Correlations that make electrons heavier are left out."], "caution": "Some of these results are doubtful; see the notes after them.", "structure": {"cell": {"a": 4.892, "b": 5.17, "c": 6.106, "alpha": 98.58, "beta": 94.15, "gamma": 102.18}, "sites": [["N", "1a", 0, 0, 0], ["N", "1a", 0.3282, 0.4594, 0.9228], ["H", "1a", 0.1268, 0.1901, 0.9647], ["H", "1a", 0.1197, 0.9304, 0.1133], ["H", "1a", 0.2373, 0.5389, 0.801], ["H", "1a", 0.383, 0.5994, 0.0642], ["H", "1a", 0.5085, 0.4194, 0.8677], ["H", "1a", 0.8256, 0.0321, 0.073], ["H", "1a", 0.9403, 0.8615, 0.856], ["Te", "1a", 0.5392, -0.002, 0.4698], ["Te", "1a", 0.8171, 0.5256, 0.4449]], "relaxed_in": "r²SCAN+rVV10", "starting_structure": "a guess, made by putting other elements into another crystal's structure, and relaxing or resizing it with learned potentials"}, "values": {"plasma_frequency_eV": 3.14, "rms_fermi_velocity_1e5_m_per_s": 6.89, "resistivity_times_mean_free_path_1e-16_ohm_m2": 42.8, "lowest_plasma_frequency_eV": 0.42, "highest_plasma_frequency_eV": 5.26, "resistivity_times_mean_free_path_along_best_axis_1e-16_ohm_m2": 16.6, "resistivity_times_mean_free_path_along_worst_axis_1e-16_ohm_m2": 487}, "ground_state": {"method": "r²SCAN+rVV10", "program": "dft", "energy_above_hull_meV_per_atom": 10, "magnetic_order": "none"}, "notes_on_the_results": {"notes": ["The plasma frequency is 5.26 eV at 3° from b, 1.33 at 6° from the normal to the bc plane and 0.42 normal to the ab plane, with a root mean square of 3.14. On their own k-mesh, these sums have 0.11 states per eV and atom at the Fermi level.", "The resistivity times λ is 16.6 × 10⁻¹⁶ Ω m² at 2° from b, 128 at 5° from the normal to the bc plane and 487 normal to the ab plane, with a harmonic mean of 42.8.", "Its free electrons move almost only along one direction. Such a metal often opens a gap by a Peierls distortion, which needs a larger cell or less symmetry than the relaxation allows."]}, "run_times": {"this_property": ["r²SCAN+rVV10 single point with band energies, 8 runs (11 atoms, 320 k-points): from 19 s (bands at 751 k-points) to 55 s (bands at 3,025 k-points) on 16 vCPUs (Intel Xeon), summing to 4.0 min.", "BoltzTraP2, band interpolation and Boltzmann transport, 3 runs (11 atoms, 2 bands): from 2 s (272 irreducible k-points) to 13 s (2,164 irreducible k-points) on 4 vCPUs (AMD EPYC), summing to 18 s.", "BoltzTraP2, band interpolation and Boltzmann transport (11 atoms, 2 bands, 6,050 irreducible k-points): 85 s on 32 vCPUs (AMD EPYC).", "Together these used 1.9 vCPU-hours."]}}